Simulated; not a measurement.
{"series": "Adsorption of RuCpEt(CO)2 on Si(100)", "what_changes": "how the surface is ended", "about": "These values are gathered from the members' own records, and the series may have further members that aren't given here. A pair of members is compared in the methods that have both. The methods disagree on it if two put it in opposite orders, each by more than any stated margin, and it's otherwise too close to tell if one is within that margin. Signs are counted likewise. A percentage is null where the mean size is within the margin. Agreement between methods doesn't show that they're right.", "quantities": [{"quantity": "adsorption energy, in eV", "methods_and_checks": ["Plane-wave PAW DFT, with one adsorbate in a periodic slab's cell. A learned potential proposed the poses, r²SCAN+rVV10 relaxed the best, and the other functionals took its lowest structure, which they relaxed again on metals and left as it was elsewhere, so another form may be lower in them. Each value is for the lowest structure found in which the adsorbate stays whole, counted from the clean slab and the free adsorbate, and is negative for binding. A member that reacted in every start, or in effect in its lowest structure, is missing. Reactions weren't searched for and no barrier was calculated, so a member with no remark on a lower product may be only metastable too. Members can also differ in their cell, as each one's coverage shows, and unlike surfaces in their slab's thickness and in how fully they're ended."], "members": [{"member": "Si(100)-(2×1), with one Cl on each dimer atom", "note": "0.8 per nm²; no bond to the surface; its class is unchecked against measurements", "r²SCAN+rVV10": -0.5, "rev-vdW-DF2": -0.44, "RPBE-D3": -0.44, "HSE06-D3": -0.52, "ωB97M-V": -0.55}, {"member": "Si(100)-(2×1), with one H on each dimer atom", "note": "0.8 per nm²; no bond to the surface; its class is unchecked against measurements", "r²SCAN+rVV10": -0.52, "rev-vdW-DF2": -0.49, "RPBE-D3": -0.47, "HSE06-D3": -0.64, "ωB97M-V": -0.63}, {"member": "Si(100)-(2×1), with one OH and one H on each dimer, and every OH on the same side of the row", "note": "0.8 per nm²; hydrogen-bonded; counted from a metastable form of the clean slab; its class is unchecked against measurements", "r²SCAN+rVV10": -0.66, "rev-vdW-DF2": -0.61, "RPBE-D3": -0.6, "HSE06-D3": -0.72, "ωB97M-V": -0.68}], "agreement": {"margin": 0.05, "all methods": {"on_each_member's_sign": {"agree": 3, "disagree": 0}, "on_each_pair's_order": {"agree": 1, "disagree": 0, "too_close_to_tell": 2}}, "rev-vdW-DF2 against r²SCAN+rVV10": {"on_each_member's_sign": {"agree": 3, "disagree": 0}, "on_each_pair's_order": {"agree": 2, "disagree": 0, "too_close_to_tell": 1}, "mean_difference": 0.0467, "mean_absolute_difference_as_percent_of_the_mean_size": 8.3, "mean_absolute_difference_in_changes_between_members_as_percent_of_their_mean_size": 18.7}, "RPBE-D3 against r²SCAN+rVV10": {"on_each_member's_sign": {"agree": 3, "disagree": 0}, "on_each_pair's_order": {"agree": 2, "disagree": 0, "too_close_to_tell": 1}, "mean_difference": 0.0567, "mean_absolute_difference_as_percent_of_the_mean_size": 10.1, "mean_absolute_difference_in_changes_between_members_as_percent_of_their_mean_size": 6.3}, "HSE06-D3 against r²SCAN+rVV10": {"on_each_member's_sign": {"agree": 3, "disagree": 0}, "on_each_pair's_order": {"agree": 2, "disagree": 0, "too_close_to_tell": 1}, "mean_difference": -0.0667, "mean_absolute_difference_as_percent_of_the_mean_size": 11.9, "mean_absolute_difference_in_changes_between_members_as_percent_of_their_mean_size": 62.5}, "ωB97M-V against r²SCAN+rVV10": {"on_each_member's_sign": {"agree": 3, "disagree": 0}, "on_each_pair's_order": {"agree": 1, "disagree": 0, "too_close_to_tell": 2}, "mean_difference": -0.06, "mean_absolute_difference_as_percent_of_the_mean_size": 10.7, "mean_absolute_difference_in_changes_between_members_as_percent_of_their_mean_size": 56.2}}}]}